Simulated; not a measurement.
{"material": "Pnma GeS(001) on Fm-3m K₂O(110)", "family": "junctions of semiconductors and insulators", "design": {"substrate": "K2O", "film": "GeS", "fit": 1}, "method": "One abrupt interface between two stoichiometric slabs in vacuum, at 0 K, with the film strained to the substrate. Indices are on the axes of each space group's standard setting. Each crystal was relaxed beforehand in r²SCAN+rVV10 in VASP. The learned potential PET-MAD ranked its faces and endings, and with D3 chose the arrangement, and but for magnetic metals and some other magnets set the film's thinning and inner displacements and each slab's far face, which DFT holds as they are. r²SCAN+rVV10 in our DFT code (PAW, 480 eV, dipole correction) relaxed up to 6 Å on each side of the interface, and the same atoms of each slab alone, for up to three pairs of endings. The values are those of the pair with the highest work of separation less the cost of its two cuts, which is the potential's less what the bare slabs gain in DFT. Band edges are those of the unstrained bulk crystals in HSE06, plus any spin–orbit shift from r²SCAN in VASP, lined up by the atoms' potentials in each slab's middle, and followed to the interface along any field there.", "check_against_measurements": {"summary": "The valence offsets were compared with published measurements on 103 pairs, whatever face was measured, and the conduction offsets on 40, many of them derived from measured gaps. They were 0.91 and 0.93 eV off (root mean square). Half of the valence offsets were within 0.38 eV, but 19 missed by over 1 eV, and the worst by 3.9 eV. Sorted afterwards, those with a face that is said to be made neutral by a partly filled plane, or with a warning of a field, did no better than predicting no change, and those with a gap of over 6 eV were about 1.2 eV off. The work and the dipole are unchecked. About a fifth of the library was added after this comparison: most of its magnets, ordered alloys and semimetals, every crystal of over 24 atoms, and those with Pr, Nd or a noble gas.", "properties": {"valence offset": {"bar": "missed, with a mean error in a change of 0.92 eV, against a bar of 0.35 and 1.76 for predicting no change", "least_change_taken_as_resolved": "0.95 eV"}, "conduction offset": {"bar": "missed, with a mean error in a change of 0.70 eV, against a bar of 0.35 and 1.42 for predicting no change", "least_change_taken_as_resolved": "0.95 eV"}}}, "known_limit": "Our DFT code often warns that a k-mesh, which is shifted off Γ, lacks the crystal's symmetry. For 107 bulk crystals with that warning, the HSE06 gaps were within 0.1 eV of VASP's. Its effect on the slabs is untested.", "warnings": ["Nothing tests how far the two crystals would react in time, or whether this interface could be grown. Other faces, endings or oxygen contents can give very different values."], "caution": "Some of these results are doubtful; see the notes after them.", "substrate": {"formula": "K2O", "space_group": "Fm-3m", "lattice_lengths_A": [6.331, 6.331, 6.331], "face": "(110)", "cells_in_the_ending": 1, "outer_planes_before_relaxing": "K₂O, K₂O at 2.2 Å", "on_the_relaxed_bare_face": "each element's outermost atom lies at a depth of 0.0 Å for K and 0.3 Å for O", "hse06_gap_eV": 3.22, "r2scan_rvv10_gap_without_spin_orbit_coupling_eV": 2.21, "spin_orbit_coupling_included": false, "bare_ionisation_energy_eV": 3.22, "bare_electron_affinity_eV": 0.0}, "film": {"formula": "GeS", "space_group": "Pnma", "lattice_lengths_A": [10.519, 3.602, 4.409], "face": "(001)", "cells_in_the_ending": 1, "outer_planes_before_relaxing": "Ge, S₂ at 1.6 Å, Ge at 2.2 Å", "on_the_relaxed_bare_face": "each element's outermost atom lies at a depth of 0.0 Å for Ge and 1.2 Å for S", "note": "The lattice lengths are the unstrained crystal's, and the bare levels the strained film's.", "hse06_gap_eV": 1.69, "r2scan_rvv10_gap_without_spin_orbit_coupling_eV": 1.3, "spin_orbit_coupling_included": true, "bare_ionisation_energy_eV": 5.11, "bare_electron_affinity_eV": 3.42}, "fit": "3 cells of GeS(001) on 4 of K₂O(110), with [1-10] along [1-1-1], in 113.4 Å² and 228 atoms; the film is strained by +1.5% and −1.7% in the plane and −0.5% along its normal", "values": {"valence_offset_eV": 0.24, "conduction_offset_eV": -1.28, "work_of_separation_J_per_m2": 1.05, "shortest_distance_across_A": 1.73, "interface_dipole_eV": 2.14, "alignment": "straddling (type I), with the lower conduction edge in GeS and the higher valence edge in GeS"}, "standard_errors": {}, "definitions": {"valence_offset_eV": "The film's valence edge less the substrate's.", "conduction_offset_eV": "The film's conduction edge less the substrate's.", "work_of_separation_J_per_m2": "The energy to part the interface into two relaxed slabs, with the film still strained.", "shortest_distance_across_A": "The shortest distance between an atom of the substrate and one of the film.", "interface_dipole_eV": "How far joining raises the film's levels against the substrate's, from where a common vacuum level puts them."}, "search": ["the learned potential PET-MAD, with D3's dispersion, relaxed 32 placings, and has a work of separation of 1.11 J/m² for this one", "K₂O ends, before relaxing and in one cell of its face, in K₂O, K₂O at 2.2 Å", "GeS ends, before relaxing and in one cell of its face, in Ge, S₂ at 1.6 Å, Ge at 2.2 Å"], "other_endings": [], "bonding": "shortest distance across 1.73 Å (Ge–O, the film's atom first); contacts within 1.17 times their covalent radii and 0.7 Å of both atoms' shortest: Ge–O 1.8 per nm² at 1.73–1.77 Å, S–K 7.9 per nm² at 2.94–3.53 Å, Ge–K 4.4 per nm² at 3.17–3.51 Å", "structure": {"cell_A": [[8.954, 6.331, 0.0], [-8.954, 6.331, 0.0], [0.0, 0.0, 56.0]], "symbols": "K K O K K O K K O K K O K K O K K O K K O K K O K K O K K O K K O K K O K K O K K O K K O K K O K K O K K O K K O K K O K K O K K O K K O K K O K K O K K O K K O K K O K K O K K O K K O K K O K K O K K O K K O K K O Ge S S Ge Ge S S Ge Ge S S Ge Ge S S Ge Ge S S Ge Ge S S Ge Ge S S Ge Ge S S Ge Ge S S Ge Ge S S Ge Ge S S Ge Ge S S Ge Ge S S Ge Ge S S Ge Ge S S Ge Ge S S Ge Ge S S Ge Ge S S Ge Ge S S Ge Ge S S Ge Ge S S Ge Ge S S Ge Ge S S Ge Ge S S Ge Ge S S Ge Ge S S Ge Ge S S Ge Ge S S Ge Ge S S Ge Ge S S Ge", "substrate_atoms": 108, "positions_from_the_learned_potential_A": [[-2.24, 7.82, 6.94], [6.72, 4.84, 6.94], [-4.48, 6.33, 7.22], [4.48, 4.73, 9.27], [-4.48, 7.93, 9.27], [-2.24, 9.5, 9.14], [-2.24, 7.91, 11.48], [6.72, 4.75, 11.48], [-4.48, 6.33, 11.48], [4.48, 4.75, 13.72], [-4.48, 7.91, 13.72], [-2.24, 9.5, 13.72], [-2.24, 7.91, 15.96], [6.72, 4.75, 15.96], [-4.48, 6.33, 15.96], [4.48, 4.75, 18.2], [-4.48, 7.91, 18.2], [-2.24, 9.5, 18.2], [-2.36, 7.98, 20.39], [-2.21, 11.1, 20.55], [-4.41, 6.38, 20.5], [4.28, 5.0, 22.66], [-4.63, 8.19, 22.86], [-2.29, 9.62, 22.81], [-1.88, 7.97, 24.93], [5.9, 4.38, 25.32], [-4.13, 6.77, 24.95], [-6.71, 7.82, 6.94], [2.24, 4.84, 6.94], [-0.0, 12.66, 7.22], [0.0, 4.73, 9.27], [-0.0, 1.6, 9.27], [2.23, 3.17, 9.14], [2.24, 1.58, 11.48], [2.24, 4.75, 11.48], [0.0, 0.0, 11.48], [-0.0, 4.75, 13.72], [0.0, 1.58, 13.72], [2.24, 3.17, 13.72], [2.24, 1.58, 15.96], [2.24, 4.75, 15.96], [0.0, 0.0, 15.96], [0.0, 4.75, 18.2], [0.0, 1.58, 18.2], [2.24, 3.17, 18.2], [-6.69, 7.92, 20.45], [2.22, 4.79, 20.35], [-8.89, 6.31, 20.54], [0.0, 4.72, 22.44], [0.19, 1.64, 22.77], [2.2, 3.36, 22.6], [-5.99, 7.74, 26.35], [1.66, 4.41, 25.2], [-8.07, 6.52, 24.97], [2.24, 7.82, 6.94], [-6.71, 4.84, 6.94], [-0.0, 6.33, 7.22], [0.0, 11.06, 9.27], [-0.0, 7.93, 9.27], [2.23, 9.5, 9.14], [2.24, 7.91, 11.48], [-6.72, 4.75, 11.48], [-0.0, 6.33, 11.48], [0.0, 11.08, 13.72], [-0.0, 7.91, 13.72], [2.24, 9.5, 13.72], [2.24, 7.91, 15.96], [2.24, 11.08, 15.96], [0.0, 6.33, 15.96], [-0.0, 11.08, 18.2], [-0.0, 7.91, 18.2], [2.24, 9.5, 18.2], [2.26, 7.9, 20.43], [-6.59, 4.73, 20.64], [-0.11, 6.36, 20.33], [-0.05, 11.04, 22.95], [-0.15, 7.95, 22.38], [2.02, 9.33, 22.68], [1.57, 7.58, 24.81], [-5.98, 5.09, 24.22], [-0.48, 5.89, 24.61], [6.72, 7.82, 6.94], [-2.23, 4.84, 6.94], [4.47, 6.33, 7.22], [-4.48, 4.73, 9.27], [4.47, 7.93, 9.27], [-2.24, 3.17, 9.14], [6.72, 7.91, 11.48], [-2.24, 4.75, 11.48], [4.48, 6.33, 11.48], [-4.48, 4.75, 13.72], [4.48, 7.91, 13.72], [-2.24, 3.17, 13.72], [-2.24, 1.58, 15.96], [-2.24, 4.75, 15.96], [4.48, 6.33, 15.96], [-4.48, 4.75, 18.2], [4.48, 7.91, 18.2], [-2.24, 3.17, 18.2], [6.74, 7.86, 20.51], [-2.28, 4.65, 20.31], [4.46, 6.35, 20.4], [-3.0, 5.55, 23.03], [4.49, 8.31, 22.84], [-2.14, 3.11, 22.57], [-1.76, 3.38, 25.1], [-2.63, 5.89, 26.93], [3.79, 6.04, 25.07], [-1.23, 5.85, 49.06], [-0.31, 3.98, 47.81], [2.93, 5.41, 47.76], [-1.72, 2.0, 47.29], [4.23, 4.07, 46.18], [-3.03, 3.3, 45.72], [5.58, 5.99, 45.58], [-1.67, 5.23, 45.0], [4.27, 7.3, 44.0], [-0.38, 3.89, 43.43], [2.92, 5.39, 43.3], [-1.73, 1.97, 42.76], [4.24, 4.08, 41.72], [-3.05, 3.28, 41.17], [5.6, 6.01, 41.1], [-1.69, 5.21, 40.57], [4.28, 7.32, 39.52], [-0.37, 3.91, 38.99], [2.92, 5.39, 38.92], [-1.73, 1.97, 38.37], [4.24, 4.08, 37.34], [-3.05, 3.28, 36.79], [5.6, 6.01, 36.72], [-1.69, 5.21, 36.18], [4.28, 7.32, 35.14], [-0.37, 3.91, 34.61], [2.92, 5.39, 34.53], [-1.73, 1.97, 33.99], [4.24, 4.08, 32.95], [-3.04, 3.29, 32.4], [5.56, 6.0, 32.22], [-1.67, 5.19, 31.78], [4.24, 7.3, 30.61], [-0.34, 3.91, 30.21], [2.85, 5.39, 30.0], [-1.66, 1.97, 29.49], [4.24, 4.27, 28.38], [-3.03, 3.24, 28.1], [5.54, 6.07, 27.86], [4.5, 7.3, 26.12], [-4.21, 7.96, 49.06], [-3.3, 6.09, 47.81], [-0.05, 7.52, 47.76], [-4.7, 4.11, 47.29], [1.24, 6.18, 46.18], [-6.02, 5.41, 45.72], [2.6, 8.1, 45.58], [-4.65, 7.34, 45.0], [1.29, 9.41, 44.0], [-3.36, 6.0, 43.43], [-0.06, 7.5, 43.3], [-4.71, 4.08, 42.76], [1.26, 6.19, 41.72], [-6.03, 5.39, 41.17], [2.61, 8.12, 41.1], [-4.68, 7.32, 40.57], [1.29, 9.43, 39.52], [-3.36, 6.02, 38.99], [-0.06, 7.5, 38.92], [-4.71, 4.08, 38.37], [1.26, 6.19, 37.34], [-6.03, 5.39, 36.79], [2.61, 8.12, 36.72], [-4.68, 7.32, 36.18], [1.29, 9.43, 35.14], [-3.36, 6.02, 34.61], [-0.06, 7.5, 34.53], [-4.71, 4.08, 33.99], [1.26, 6.19, 32.95], [-6.03, 5.4, 32.38], [2.6, 8.1, 32.25], [-4.67, 7.3, 31.74], [1.32, 9.48, 30.72], [-3.35, 5.99, 30.17], [-0.11, 7.6, 29.96], [-4.6, 3.94, 29.7], [1.19, 6.24, 28.46], [-5.96, 5.27, 28.11], [2.63, 8.05, 27.83], [1.88, 10.02, 26.78], [1.76, 3.74, 49.06], [-6.28, 8.2, 47.81], [-3.04, 9.63, 47.76], [-7.69, 6.22, 47.29], [-1.74, 8.3, 46.18], [-0.05, 1.19, 45.72], [-0.39, 10.21, 45.58], [1.32, 3.12, 45.0], [7.26, 5.19, 44.0], [-6.35, 8.11, 43.43], [-3.04, 9.61, 43.3], [-7.7, 6.19, 42.76], [-1.73, 8.3, 41.72], [-0.06, 1.17, 41.17], [-0.37, 10.23, 41.1], [1.29, 3.1, 40.57], [7.26, 5.21, 39.52], [-6.34, 8.13, 38.99], [-3.04, 9.61, 38.92], [-7.7, 6.19, 38.37], [-1.73, 8.3, 37.34], [-0.06, 1.17, 36.79], [-0.37, 10.23, 36.72], [1.29, 3.1, 36.18], [7.26, 5.21, 35.14], [-6.34, 8.13, 34.61], [-3.04, 9.61, 34.53], [-7.7, 6.19, 33.99], [-1.73, 8.3, 32.95], [-0.05, 1.16, 32.41], [-0.39, 10.24, 32.27], [1.31, 3.09, 31.77], [7.26, 5.3, 30.67], [-6.33, 8.08, 30.14], [-3.04, 9.68, 29.92], [-7.71, 6.22, 29.5], [-1.62, 8.57, 28.41], [0.13, 1.41, 27.83], [-0.35, 10.39, 27.47], [8.41, 6.41, 25.94]], "relaxed_positions_A": [[-2.24, 7.82, 6.94], [6.72, 4.84, 6.94], [-4.48, 6.33, 7.22], [4.48, 4.73, 9.27], [-4.48, 7.93, 9.27], [-2.24, 9.5, 9.14], [-2.24, 7.91, 11.48], [6.72, 4.75, 11.48], [-4.48, 6.33, 11.48], [4.48, 4.75, 13.72], [-4.48, 7.91, 13.72], [-2.24, 9.5, 13.72], [-2.24, 7.91, 15.96], [6.72, 4.75, 15.96], [-4.48, 6.33, 15.96], [4.48, 4.75, 18.2], [-4.48, 7.91, 18.2], [-2.24, 9.5, 18.2], [-2.35, 7.98, 20.39], [-2.2, 11.11, 20.53], [-4.42, 6.39, 20.49], [4.33, 4.94, 22.65], [-4.61, 8.14, 22.79], [-2.3, 9.61, 22.85], [-1.8, 7.94, 25.02], [5.87, 4.28, 25.27], [-4.13, 6.78, 24.94], [-6.71, 7.82, 6.94], [2.24, 4.84, 6.94], [-0.0, 12.66, 7.22], [0.0, 4.73, 9.27], [-0.0, 1.6, 9.27], [2.23, 3.17, 9.14], [2.24, 1.58, 11.48], [2.24, 4.75, 11.48], [0.0, 0.0, 11.48], [0.0, 4.75, 13.72], [0.0, 1.58, 13.72], [2.24, 3.17, 13.72], [2.24, 1.58, 15.96], [2.24, 4.75, 15.96], [0.0, 0.0, 15.96], [0.0, 4.75, 18.2], [0.0, 1.58, 18.2], [2.24, 3.17, 18.2], [-6.69, 7.9, 20.45], [2.25, 4.78, 20.35], [-8.9, 6.31, 20.56], [0.03, 4.65, 22.35], [0.15, 1.58, 22.8], [2.23, 3.33, 22.63], [-6.06, 7.75, 26.23], [1.72, 4.47, 25.1], [-8.09, 6.4, 25.02], [2.24, 7.82, 6.94], [-6.71, 4.84, 6.94], [-0.0, 6.33, 7.22], [0.0, 11.06, 9.27], [-0.0, 7.93, 9.27], [2.23, 9.5, 9.14], [2.24, 7.91, 11.48], [-6.72, 4.75, 11.48], [0.0, 6.33, 11.48], [0.0, 11.08, 13.72], [0.0, 7.91, 13.72], [2.24, 9.5, 13.72], [2.24, 7.91, 15.96], [2.24, 11.08, 15.96], [0.0, 6.33, 15.96], [0.0, 11.08, 18.2], [0.0, 7.91, 18.2], [2.24, 9.5, 18.2], [2.26, 7.91, 20.42], [-6.61, 4.72, 20.59], [-0.11, 6.35, 20.32], [-0.04, 11.01, 22.91], [-0.16, 7.89, 22.4], [2.04, 9.3, 22.67], [1.68, 7.6, 24.72], [-5.95, 5.03, 24.13], [-0.38, 5.95, 24.47], [6.72, 7.82, 6.94], [-2.23, 4.84, 6.94], [4.47, 6.33, 7.22], [-4.48, 4.73, 9.27], [4.47, 7.93, 9.27], [-2.24, 3.17, 9.14], [6.72, 7.91, 11.48], [-2.24, 4.75, 11.48], [4.48, 6.33, 11.48], [-4.48, 4.75, 13.72], [4.48, 7.91, 13.72], [-2.24, 3.17, 13.72], [-2.24, 1.58, 15.96], [-2.24, 4.75, 15.96], [4.48, 6.33, 15.96], [-4.48, 4.75, 18.2], [4.48, 7.91, 18.2], [-2.24, 3.17, 18.2], [6.76, 7.87, 20.5], [-2.33, 4.68, 20.32], [4.48, 6.36, 20.44], [-2.84, 5.62, 23.08], [4.52, 8.25, 22.78], [-2.12, 3.12, 22.63], [-1.68, 3.52, 25.16], [-3.06, 6.0, 27.03], [3.88, 6.06, 25.09], [-1.24, 5.84, 49.0], [-0.32, 3.96, 47.75], [2.92, 5.4, 47.7], [-1.73, 1.98, 47.23], [4.22, 4.06, 46.12], [-3.04, 3.29, 45.66], [5.57, 5.98, 45.51], [-1.68, 5.22, 44.94], [4.26, 7.29, 43.94], [-0.39, 3.87, 43.37], [2.91, 5.37, 43.24], [-1.74, 1.96, 42.7], [4.23, 4.06, 41.66], [-3.06, 3.26, 41.11], [5.58, 6.0, 41.04], [-1.7, 5.2, 40.51], [4.27, 7.3, 39.46], [-0.39, 3.89, 38.93], [2.91, 5.37, 38.86], [-1.74, 1.96, 38.31], [4.23, 4.06, 37.28], [-3.06, 3.26, 36.73], [5.58, 6.0, 36.66], [-1.7, 5.2, 36.12], [4.27, 7.3, 35.08], [-0.39, 3.89, 34.55], [2.91, 5.37, 34.47], [-1.74, 1.96, 33.93], [4.23, 4.06, 32.89], [-3.05, 3.27, 32.35], [5.56, 6.0, 32.23], [-1.67, 5.18, 31.75], [4.26, 7.28, 30.6], [-0.36, 3.88, 30.18], [2.85, 5.36, 30.03], [-1.7, 1.94, 29.48], [4.28, 4.26, 28.39], [-3.02, 3.26, 28.11], [5.62, 6.05, 27.92], [4.6, 7.29, 26.13], [-4.22, 7.95, 49.0], [-3.31, 6.07, 47.75], [-0.06, 7.51, 47.7], [-4.72, 4.09, 47.23], [1.23, 6.17, 46.12], [-6.03, 5.4, 45.66], [2.59, 8.09, 45.51], [-4.67, 7.33, 44.94], [1.28, 9.4, 43.94], [-3.38, 5.98, 43.37], [-0.07, 7.48, 43.24], [-4.73, 4.07, 42.7], [1.25, 6.17, 41.66], [-6.04, 5.38, 41.11], [2.6, 8.11, 41.04], [-4.69, 7.31, 40.51], [1.28, 9.41, 39.46], [-3.37, 6.0, 38.93], [-0.07, 7.48, 38.86], [-4.73, 4.07, 38.31], [1.25, 6.17, 37.28], [-6.04, 5.38, 36.73], [2.6, 8.11, 36.66], [-4.69, 7.31, 36.12], [1.28, 9.41, 35.08], [-3.37, 6.0, 34.55], [-0.07, 7.48, 34.47], [-4.73, 4.07, 33.93], [1.25, 6.17, 32.89], [-6.05, 5.38, 32.35], [2.59, 8.09, 32.23], [-4.69, 7.3, 31.74], [1.32, 9.47, 30.72], [-3.38, 5.98, 30.2], [-0.1, 7.59, 30.01], [-4.62, 3.93, 29.7], [1.2, 6.26, 28.45], [-6.01, 5.29, 28.12], [2.66, 8.05, 27.87], [1.84, 9.99, 26.8], [1.75, 3.73, 49.0], [-6.29, 8.18, 47.75], [-3.05, 9.62, 47.7], [-7.7, 6.2, 47.23], [-1.75, 8.28, 46.12], [-0.06, 1.18, 45.66], [-0.4, 10.2, 45.51], [1.3, 3.11, 44.94], [7.25, 5.18, 43.94], [-6.36, 8.09, 43.37], [-3.06, 9.59, 43.24], [-7.71, 6.18, 42.7], [-1.74, 8.28, 41.66], [-0.07, 1.15, 41.11], [-0.39, 10.22, 41.04], [1.28, 3.09, 40.51], [7.25, 5.19, 39.46], [-6.36, 8.11, 38.93], [-3.06, 9.59, 38.86], [-7.71, 6.18, 38.31], [-1.74, 8.28, 37.28], [-0.07, 1.15, 36.73], [-0.39, 10.22, 36.66], [1.28, 3.09, 36.12], [7.25, 5.19, 35.08], [-6.36, 8.11, 34.55], [-3.06, 9.59, 34.47], [-7.71, 6.18, 33.93], [-1.74, 8.28, 32.89], [-0.06, 1.15, 32.36], [-0.4, 10.22, 32.27], [1.3, 3.08, 31.72], [7.27, 5.26, 30.67], [-6.33, 8.08, 30.13], [-3.06, 9.66, 29.97], [-7.76, 6.26, 29.5], [-1.63, 8.53, 28.45], [0.12, 1.45, 27.84], [-0.36, 10.35, 27.51], [8.37, 6.39, 25.97]], "largest_force_eV_per_A": 0.044}, "notes_on_the_results": {"warnings": ["The joined cell has rearranged, moving an atom of K in K₂O by 2.6 Å and an atom of Ge in GeS by 1.7 Å, and another search could end elsewhere.", "The crystals have begun to react or mix, and the values include that. These atoms have lost at least half of their shortest bonds to their own crystal, and are bonded to the other: 1 K of K₂O (from O to S)."]}, "run_times": ["structure search with the learned potential PET-MAD and D3 (228 atoms): 545 s on 16 vCPUs (Intel Xeon).", "r²SCAN+rVV10 potentials and edges of a bulk crystal in our DFT code, 2 runs (3 to 8 atoms): 6 to 8 s each on 16 vCPUs (AMD EPYC, Intel Xeon).", "HSE06 band edges of a bulk crystal in our DFT code, 2 runs (3 to 8 atoms): 5 to 6 s each on 16 vCPUs (AMD EPYC).", "r²SCAN+rVV10 relaxation of a slab in our DFT code, 3 runs (108 to 228 atoms): 52 to 2,059 s each on 16 vCPUs (Intel Xeon).", "r²SCAN+rVV10 single point of a slab in our DFT code, 3 runs (108 to 228 atoms): 59 to 480 s each on 16 vCPUs (Intel Xeon)."]}